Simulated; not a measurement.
{"property": "how strain changes a point defect's energies", "host": "diamond", "formula": "C", "defect": "Al on a site of C", "symbol": "Al_C", "method": "Plane-wave PAW DFT, in a supercell of 256 sites with one k-point away from Γ, Gaussian smearing of 0.01 eV and no symmetry, at 0 K and without vibrations, dispersion or spin–orbit coupling. Each charge starts from its own lowest site, structure and spin, which a search of many sites, rebonded shapes and random moves had found in r²SCAN and HSE06, without strain and with an older build. HSE06 relaxed the atoms to 0.005 eV/Å without strain, and to 0.01 at each strain of the series. DD-r²SCAN and r²SCAN each moved the atoms again, without strain. Each method has its own lattice and elastic constants, and its cutoff's middle is 390 eV in HSE06, 450 eV in DD-r²SCAN and 450 eV in r²SCAN. DD-r²SCAN is a dielectric-dependent global hybrid on r²SCAN, whose 17.3% of exact exchange is the inverse of r²SCAN's optical permittivity. G₀W₀ gives only the slope of the host's gap, on r²SCAN's orbitals and lattice and among 6×6×6 k-points. Each relaxed cell was searched for lower electronic states, with an open shell's net spin held. A strained one starts from the unstrained structure and magnetic order, so another form may come lower under strain. Dipoles come from the stress less the perfect supercell's, averaged over the defect's own symmetry. Charged formation energies have Kumagai and Oba's correction, with r²SCAN's static permittivity and its slope in the strain. Their dipoles take the band edge's own slope, in place of the program's estimated offset.", "known_error": "Against measurements, and as a share of their mean size, HSE06 missed the volumes of 12 dopants in Si, Ge, GaAs and diamond by 20% on average, the pressure shifts of 16 levels in Si, Ge, GaAs and InP by 19%, and the traceless dipoles of 6 defects in Si and diamond by 26%, with every clear sign right. Most of those levels' shifts are largely the band's own. No other host was checked, and so no oxide or nitride.", "definitions": "Strain and stress are positive in tension. The conventional cell's a lies along x and its b in the plane of x and y, and tensors are listed as xx, yy, zz, yz, xz and xy. The elastic dipole is minus the formation energy's slope in the strain, with the atoms' chemical potentials fixed. The relaxation volume is that energy's slope in the pressure, where 1 Å³ is 6.24 meV/GPa. It's the crystal's change of volume at a fixed number of sites. An atom's listed neighbours are only its nearest, and may leave out bonds that are over about a tenth longer. A charged defect's values depend on where its electrons go, and have the Fermi level tied to the valence band's top unless they name the conduction band. Where a strain splits either edge, dipoles and slopes take its mean, while the series takes the highest valence state and the lowest conduction one. Under biaxial strain the crystal is a film on the named plane with a free face, and under uniaxial stress a bar along the named direction with free sides, both by linear elasticity. Slopes are for the printed orientation under each equivalent plane or direction. The series takes at each sign the one that lowers the energy most, as if the defect could turn. Each charge is oriented and turned by itself, so the difference of two charges' printed slopes needn't be a level's.", "notes": ["At a biaxial strain of +1% in HSE06, the charge +1 may have changed its form, as its energy is 15 meV lower than the stresses account for."], "host_crystal": {"space_group": "Fd-3m", "a_b_c_Å": {"HSE06": [3.545, 3.545, 3.545], "DD-r²SCAN": [3.546, 3.546, 3.546], "r²SCAN": [3.56, 3.56, 3.56]}, "volume_per_atom_Å3": {"HSE06": 5.57, "DD-r²SCAN": 5.57, "r²SCAN": 5.64}, "bulk_modulus_GPa": {"HSE06": 471, "DD-r²SCAN": 471, "r²SCAN": 451}, "elastic_constants_in_HSE06_GPa": {"C11": 1138, "C12": 137, "C44": 609}, "band_gap_eV": {"HSE06": 5.33, "DD-r²SCAN": 5.62, "r²SCAN": 4.36}, "gap_under_pressure_meV_per_GPa": {"HSE06": 5.3, "DD-r²SCAN": 5.4, "r²SCAN": 5.1, "G₀W₀": 6.2}, "dipole_to_add_per_unit_charge_for_the_conduction_band_in_HSE06_eV": [2.5, 2.5, 2.5, 0.0, 0.0, 0.0]}, "states": [{"charge": 1, "net_spin_μB": 2, "structure_in_HSE06": {"point_group_within_0.04_Å": "3m", "in_words": "One Al has 4 C at 1.75 to 1.81 Å, and lies on a site of C, which in the perfect crystal has 4 neighbours at a mean 1.53 Å. The largest moments, in μB, are 0.24 on C, 0.24 on C, 0.24 on C and 0.16 on Al.", "nearest_atoms_Å": ["Al 0.00 0.00 0.00", "C 1.01 -1.01 -1.01", "C -1.06 1.06 -1.01", "C -1.06 -1.01 1.06", "C 1.01 1.06 1.06"]}, "Bader_charges_and_volumes_in_HSE06": "Al +2.36 e and 3.3 Å³", "elastic_dipole_eV": {"HSE06": [29.5, 29.5, 29.5, 3.0, -3.0, -3.0], "DD-r²SCAN": [29.7, 29.7, 29.7, 2.9, -2.9, -2.9], "r²SCAN": [29.0, 29.0, 29.0, 2.5, -2.5, -2.5]}, "relaxation_volume_Å3": {"HSE06": 10.0, "DD-r²SCAN": 10.1, "r²SCAN": 10.3}, "relaxation_volume_with_the_Fermi_level_at_the_conduction_band_Å3": {"HSE06": 10.9, "DD-r²SCAN": 11.0, "r²SCAN": 11.1}, "slopes_of_the_formation_energy": {"meV_per_%_of_biaxial_strain": {"(0 0 1), (0 1 0), (1 0 0)": {"HSE06": -519, "DD-r²SCAN": -529, "r²SCAN": -517}}, "meV_per_%_of_strain_under_uniaxial_stress": {"[1 1 0], [1 0 1], [0 1 -1]": {"HSE06": -227, "DD-r²SCAN": -232, "r²SCAN": -230}, "[1 -1 0], [1 0 -1], [0 1 1]": {"HSE06": -287, "DD-r²SCAN": -291, "r²SCAN": -281}}}}, {"charge": 0, "net_spin_μB": 1, "structure_in_HSE06": {"point_group_within_0.04_Å": "3m", "in_words": "One Al has 4 C at 1.76 to 1.84 Å, and lies on a site of C, which in the perfect crystal has 4 neighbours at a mean 1.53 Å. The largest moments, in μB, are 0.31 on C.", "nearest_atoms_Å": ["Al 0.00 0.00 0.00", "C 1.06 -1.00 -1.00", "C -1.00 1.06 -1.00", "C -1.00 -1.00 1.06", "C 1.06 1.06 1.06"]}, "Bader_charges_and_volumes_in_HSE06": "Al +2.38 e and 3.2 Å³", "elastic_dipole_eV": {"HSE06": [29.5, 29.5, 29.5, -2.9, -2.9, -2.9], "DD-r²SCAN": [29.7, 29.7, 29.7, -2.9, -2.9, -2.9], "r²SCAN": [28.9, 28.9, 28.9, -2.6, -2.6, -2.6]}, "relaxation_volume_Å3": {"HSE06": 10.0, "DD-r²SCAN": 10.1, "r²SCAN": 10.3}, "slopes_of_the_formation_energy": {"meV_per_%_of_biaxial_strain": {"(0 0 1), (0 1 0), (1 0 0)": {"HSE06": -519, "DD-r²SCAN": -528, "r²SCAN": -515}}, "meV_per_%_of_strain_under_uniaxial_stress": {"[1 1 0], [0 1 1], [1 0 1]": {"HSE06": -227, "DD-r²SCAN": -232, "r²SCAN": -228}, "[1 -1 0], [1 0 -1], [0 1 -1]": {"HSE06": -286, "DD-r²SCAN": -291, "r²SCAN": -281}}}}, {"charge": -1, "net_spin_μB": 0, "structure_in_HSE06": {"point_group_within_0.04_Å": "-43m", "in_words": "One Al has 4 C at 1.77 Å, and lies on a site of C, which in the perfect crystal has 4 neighbours at a mean 1.53 Å.", "nearest_atoms_Å": ["Al 0.00 0.00 0.00", "C 1.02 1.02 1.02", "C 1.02 -1.02 -1.02", "C -1.02 1.02 -1.02", "C -1.02 -1.02 1.02"]}, "Bader_charges_and_volumes_in_HSE06": "Al +2.40 e and 3.1 Å³", "elastic_dipole_eV": {"HSE06": [29.7, 29.7, 29.7, 0.0, 0.0, 0.0], "DD-r²SCAN": [29.9, 29.9, 29.9, 0.0, 0.0, 0.0], "r²SCAN": [29.0, 29.0, 29.0, 0.0, 0.0, 0.0]}, "relaxation_volume_Å3": {"HSE06": 10.1, "DD-r²SCAN": 10.2, "r²SCAN": 10.3}, "relaxation_volume_with_the_Fermi_level_at_the_conduction_band_Å3": {"HSE06": 9.3, "DD-r²SCAN": 9.3, "r²SCAN": 9.5}, "slopes_of_the_formation_energy": {"meV_per_%_of_biaxial_strain": {"(0 0 1), (0 1 0), (1 0 0)": {"HSE06": -523, "DD-r²SCAN": -531, "r²SCAN": -518}}, "meV_per_%_of_strain_under_uniaxial_stress": {"[1 1 0], [1 -1 0], [1 0 -1], [0 1 1], [1 0 1], [0 1 -1]": {"HSE06": -259, "DD-r²SCAN": -263, "r²SCAN": -256}}}}], "levels": [{"transition": "(+1/0)", "notes": ["In r²SCAN it lies outside the gap."], "above_the_valence_band_eV": {"HSE06": 0.05, "DD-r²SCAN": 0.16, "r²SCAN": -0.22}, "growth_of_its_distance_from_the_valence_band_meV_per_GPa": {"HSE06": 0, "DD-r²SCAN": 0, "r²SCAN": 0}, "growth_of_its_distance_from_the_conduction_band_meV_per_GPa": {"HSE06": 5, "DD-r²SCAN": 5, "r²SCAN": 5}}, {"transition": "(0/-1)", "above_the_valence_band_eV": {"HSE06": 0.9, "DD-r²SCAN": 1.02, "r²SCAN": 0.56}, "growth_of_its_distance_from_the_valence_band_meV_per_GPa": {"HSE06": 0, "DD-r²SCAN": 0, "r²SCAN": 0}, "growth_of_its_distance_from_the_conduction_band_meV_per_GPa": {"HSE06": 5, "DD-r²SCAN": 5, "r²SCAN": 5}}], "agreement_of_the_methods": "Each of the defect's volumes and slopes has 3 methods. Of the 15 that aren't close to zero, they agree on every sign, and their range is a median 2% of the largest size.", "series_in_HSE06": {"hydrostatic_pressure": {"volume_change_%": [-1.5, 0.0, 1.5], "pressure_GPa": [7.27, 0.0, -6.85], "band_gap_eV": [5.365, 5.327, 5.29], "charge_+1": {"change_in_formation_energy_meV": [447, 0, -438], "the_same_at_the_conduction_band_meV": [485, 0, -475], "mean_distance_from_Al_to_its_4_nearest_C_Å": [1.788, 1.796, 1.805]}, "charge_0": {"change_in_formation_energy_meV": [447, 0, -438], "mean_distance_from_Al_to_its_4_nearest_C_Å": [1.775, 1.783, 1.792]}, "charge_-1": {"change_in_formation_energy_meV": [450, 0, -442], "mean_distance_from_Al_to_its_4_nearest_C_Å": [1.76, 1.768, 1.776]}, "(+1/0)_above_the_valence_band_eV": [0.047, 0.047, 0.047], "(0/-1)_above_the_valence_band_eV": [0.908, 0.904, 0.9]}, "biaxial_strain_on_(0 0 1)_unless_another_is_named": {"strain_%": [-2.0, -1.0, 0.0, 1.0, 2.0], "stress_GPa": [-26.75, -12.89, 0.0, 11.97, 23.08], "volume_change_per_unit_strain": 1.76, "band_gap_eV": [5.068, 5.2, 5.327, 4.951, 4.59], "rise_of_the_valence_top_beyond_its_mean_slope_meV": [146, 69, 0, 130, 254], "what_spin–orbit_coupling_would_add_to_that_rise_meV": [0, 0, 0, -5, -5], "charge_+1": {"change_in_formation_energy_meV": [1048, 552, 0, -427, -872], "the_same_at_the_conduction_band_meV": [789, 425, 0, -803, -1609], "mean_distance_from_Al_to_its_4_nearest_C_Å": [1.774, 1.786, 1.796, 1.806, 1.816]}, "charge_0": {"change_in_formation_energy_meV": [973, 504, 0, -531, -1081], "mean_distance_from_Al_to_its_4_nearest_C_Å": [1.763, 1.773, 1.783, 1.793, 1.802]}, "charge_-1": {"change_in_formation_energy_meV": [904, 455, 0, -652, -1296], "mean_distance_from_Al_to_its_4_nearest_C_Å": [1.75, 1.759, 1.768, 1.777, 1.787]}, "(+1/0)_above_the_valence_band_eV": [-0.028, -0.001, 0.047, -0.057, -0.162], "notes": ["At -2%, -1%, +1% and +2%, (+1/0) lies in the valence band, so the charge +1 isn't stable in the gap there, though the supercell holds it."], "(0/-1)_above_the_valence_band_eV": [0.834, 0.854, 0.904, 0.783, 0.689]}, "uniaxial_stress_along_[1 1 0]_unless_another_is_named": {"strain_%": [-1.0, 0.0, 1.0], "stress_GPa": [-12.67, 0.0, 11.93], "volume_change_per_unit_strain": 0.87, "band_gap_eV": [5.246, 5.327, 5.129], "rise_of_the_valence_top_beyond_its_mean_slope_meV": [52, 0, 63], "what_spin–orbit_coupling_would_add_to_that_rise_meV": [-4, 0, -4], "charge_+1": {"direction": ["[1 1 0]", null, "[1 -1 0]"], "change_in_formation_energy_meV": [271, 0, -246], "the_same_at_the_conduction_band_meV": [190, 0, -444], "mean_distance_from_Al_to_its_4_nearest_C_Å": [1.792, 1.796, 1.802]}, "charge_0": {"direction": ["[1 1 0]", null, "[1 -1 0]"], "change_in_formation_energy_meV": [211, 0, -286], "mean_distance_from_Al_to_its_4_nearest_C_Å": [1.778, 1.783, 1.788]}, "charge_-1": {"change_in_formation_energy_meV": [206, 0, -322], "mean_distance_from_Al_to_its_4_nearest_C_Å": [1.764, 1.768, 1.773]}, "(+1/0)_above_the_valence_band_eV": [-0.013, 0.047, 0.007], "notes": ["At -1%, (+1/0) lies in the valence band, so the charge +1 isn't stable in the gap there, though the supercell holds it."], "(0/-1)_above_the_valence_band_eV": [0.898, 0.904, 0.868]}}, "run_times": ["HSE06 relaxation and search for lower states of the perfect supercell, in the DFT code (256 atoms): 571 s on 8 vCPUs (AMD EPYC).", "HSE06 relaxation and search for lower states, in the DFT code, 4 runs (256 atoms): 20 to 46 s each on one H200.", "HSE06 relaxations and searches for lower states under strain of the perfect supercell, in the DFT code, 2 runs (256 atoms): 35 to 40 s each on one H200.", "HSE06 relaxations and searches for lower states under strain of the perfect supercell, in the DFT code, 2 runs (256 atoms): 37 to 60 s each on one H100.", "HSE06 relaxations and searches for lower states under strain, in the DFT code, 3 runs (256 atoms): 128 to 160 s each on one H200.", "DD-r²SCAN relaxation and search for lower states of the perfect supercell, in the DFT code (256 atoms): 37 s on one H200.", "DD-r²SCAN relaxation and search for lower states, in the DFT code, 2 runs (256 atoms): 32 to 51 s each on one H200.", "DD-r²SCAN relaxation and search for lower states, in the DFT code (256 atoms): 35 s on one H100.", "r²SCAN relaxation and search for lower states of the perfect supercell, in the DFT code (256 atoms): 114 s on 8 vCPUs (AMD EPYC).", "r²SCAN relaxation and search for lower states, in the DFT code, 3 runs (256 atoms): 127 to 358 s each on 8 vCPUs (AMD EPYC)."]}